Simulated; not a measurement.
{"material": "P4₁2₁2 SiO₂(001) on Fm-3m PbF₂(111)", "family": "junctions of semiconductors and insulators", "design": {"substrate": "PbF2", "film": "SiO2 P4_12_12", "fit": 1}, "method": "One abrupt interface between two stoichiometric slabs in vacuum, at 0 K, with the film strained to the substrate. Indices are on the axes of each space group's standard setting. Each crystal was relaxed beforehand in r²SCAN+rVV10 in VASP. The learned potential PET-MAD ranked its faces and endings, and with D3 chose the arrangement, and but for magnetic metals and some other magnets set the film's thinning and inner displacements and each slab's far face, which DFT holds as they are. r²SCAN+rVV10 in our DFT code (PAW, 480 eV, dipole correction) relaxed up to 6 Å on each side of the interface, and the same atoms of each slab alone, for up to three pairs of endings. The values are those of the pair with the highest work of separation less the cost of its two cuts, which is the potential's less what the bare slabs gain in DFT. A further search with PET-MAD and D3 then tried the pairs of endings for which the first had kept no abrupt placing, and kept the lowest abrupt one or, failing that, the lowest that reacts. Its best pair of endings was relaxed in the same way, with its next if that was within 0.5 J/m², unless the potential put them over 1.5 J/m² behind the first search's best. They're ranked against single points of the first search's leading pair on that build, whose relaxed bare substrate they use where they share it. In that ranking the cuts' costs are from the bare slabs' DFT energies, with the potential's allowance for one face of a slab having relaxed more than the other. Any lead of under 0.4 J/m² then counts as a tie. Band edges are those of the unstrained bulk crystals in HSE06, plus any spin–orbit shift, lined up by the atoms' potentials in each slab's middle, and followed to the interface along any field there. The spin–orbit shifts of PbF₂ are HSE06's own, on that build. They're how far the whole zone's edges move, against the mean potential, when the coupling is turned on.", "check_against_measurements": {"summary": "The valence offsets were compared with published measurements on 103 pairs, whatever face was measured, and the conduction offsets on 40, many of them derived from measured gaps. They were 0.91 and 0.93 eV off (root mean square). Half of the valence offsets were within 0.38 eV, but 19 missed by over 1 eV, and the worst by 3.9 eV. Sorted afterwards, those with a face that is said to be made neutral by a partly filled plane, or with a warning of a field, did no better than predicting no change, and those with a gap of over 6 eV were about 1.2 eV off. The work and the dipole are unchecked. About a fifth of the library was added after this comparison: most of its magnets, ordered alloys and semimetals, every crystal of over 24 atoms, and those with Pr, Nd or a noble gas.", "properties": {"valence offset": {"bar": "missed, with a mean error in a change of 0.92 eV, against a bar of 0.35 and 1.76 for predicting no change", "least_change_taken_as_resolved": "0.95 eV"}, "conduction offset": {"bar": "missed, with a mean error in a change of 0.70 eV, against a bar of 0.35 and 1.42 for predicting no change", "least_change_taken_as_resolved": "0.95 eV"}}}, "known_limit": "Our DFT code often warns that a k-mesh, which is shifted off Γ, lacks the crystal's symmetry. For 107 bulk crystals with that warning, the HSE06 gaps were within 0.1 eV of VASP's. Its effect on the slabs is untested.", "warnings": ["Nothing tests how far the two crystals would react in time, or whether this interface could be grown. Other faces, endings or oxygen contents can give very different values."], "caution": "Some of these results are doubtful; see the notes after them.", "substrate": {"formula": "PbF2", "space_group": "Fm-3m", "lattice_lengths_A": [5.894, 5.894, 5.894], "face": "(111)", "cells_in_the_ending": 1, "outer_planes_before_relaxing": "F, Pb at 0.9 Å, F at 1.7 Å", "on_the_relaxed_bare_face": "each element's outermost atom lies at a depth of 0.0 Å for F and 0.6 Å for Pb", "hse06_gap_eV": 5.32, "r2scan_rvv10_gap_without_spin_orbit_coupling_eV": 4.88, "spin_orbit_coupling_included": true, "bare_ionisation_energy_eV": 7.51, "bare_electron_affinity_eV": 2.19}, "film": {"formula": "SiO2", "space_group": "P4_12_12", "lattice_lengths_A": [4.954, 4.954, 6.855], "face": "(001)", "cells_in_the_ending": 1, "outer_planes_before_relaxing": "O, Si at 1.3 Å, O at 1.7 Å, O at 2.5 Å", "on_the_relaxed_bare_face": "each element's outermost atom lies at a depth of 0.0 Å for O and 1.4 Å for Si", "note": "The lattice lengths are the unstrained crystal's, and the bare levels the strained film's.", "hse06_gap_eV": 7.56, "r2scan_rvv10_gap_without_spin_orbit_coupling_eV": 6.27, "spin_orbit_coupling_included": false, "bare_ionisation_energy_eV": null, "bare_electron_affinity_eV": null}, "fit": "3 cells of SiO₂(001) on 5 of PbF₂(111), with [110] along [1-21], in 75.2 Å² and 189 atoms; the film is strained by +3.0% and −0.9% in the plane and −0.7% along its normal", "values": {"valence_offset_eV": -1.23, "conduction_offset_eV": 1.0, "work_of_separation_J_per_m2": null, "shortest_distance_across_A": 1.6, "interface_dipole_eV": null, "alignment": "straddling (type I), with the lower conduction edge in PbF₂ and the higher valence edge in PbF₂"}, "standard_errors": {"work_of_separation_J_per_m2": null, "valence_offset_eV": 0.02, "conduction_offset_eV": 0.02, "interface_dipole_eV": null}, "definitions": {"valence_offset_eV": "The film's valence edge less the substrate's.", "conduction_offset_eV": "The film's conduction edge less the substrate's.", "work_of_separation_J_per_m2": "The energy to part the interface into two relaxed slabs, with the film still strained.", "shortest_distance_across_A": "The shortest distance between an atom of the substrate and one of the film.", "interface_dipole_eV": "How far joining raises the film's levels against the substrate's, from where a common vacuum level puts them.", "standard_errors": "Rough allowances for tied endings, a field in a slab, charge in r²SCAN's bands or a semimetal's gap on the k-mesh. They aren't statistical, and leave out the method's own error."}, "search": ["PbF₂ ends, before relaxing and in one cell of its face, in F, Pb at 0.9 Å, F at 1.7 Å", "SiO₂ ends, before relaxing and in one cell of its face, in O, Si at 1.3 Å, O at 1.7 Å, O at 2.5 Å", "SiO₂ is chiral, and the search may have laid it in either hand"], "other_endings": null, "bonding": "shortest distance across 1.60 Å (Si–F, the film's atom first); contacts within 1.17 times their covalent radii and 0.7 Å of both atoms' shortest: Si–F 2.7 per nm² at 1.60–1.62 Å, O–Pb 1.3 per nm² at 2.39 Å", "structure": {"cell_A": [[0.0, 7.218, 0.0], [-10.419, -3.609, 0.0], [0.0, 0.0, 51.84]], "symbols": "F Pb F F Pb F F Pb F F Pb F F Pb F F Pb F F Pb F F Pb F F Pb F F Pb F F Pb F F Pb F F Pb F F Pb F F Pb F F Pb F F Pb F F Pb F F Pb F F Pb F F Pb F F Pb F F Pb F F Pb F F Pb F F Pb F F Pb F F Pb F F Pb F F Pb F O Si O O Si O O Si O O Si O O Si O O Si O O Si O O Si O O Si O O Si O O Si O O Si O O Si O O Si O O Si O O Si O O Si O O Si O O Si O O Si O O Si O O Si O O Si O O Si O O Si O O Si O O Si O O Si O O Si O O Si O O Si O O Si O O Si O", "substrate_atoms": 90, "positions_from_the_learned_potential_A": [[-8.34, 0.01, 6.69], [-6.26, 1.21, 7.36], [-8.34, 2.41, 8.28], [-6.25, 1.21, 9.82], [-8.34, 2.41, 10.74], [-8.34, 0.0, 11.61], [-8.34, 2.41, 13.32], [-8.34, 0.0, 14.17], [-6.25, 1.2, 15.02], [-8.34, 0.0, 16.72], [-6.25, 1.2, 17.57], [-8.34, 2.41, 18.42], [-6.25, 1.2, 20.12], [-8.39, 2.42, 20.94], [-8.39, -0.06, 21.96], [-8.45, 2.28, 23.43], [-8.52, -0.02, 24.31], [-6.47, 1.1, 26.58], [-4.17, 0.01, 6.69], [-2.09, 1.21, 7.36], [-4.17, 2.41, 8.28], [-2.08, 1.21, 9.82], [-4.17, 2.41, 10.74], [-4.17, 0.0, 11.61], [-4.17, 2.41, 13.32], [-4.17, 0.0, 14.17], [-2.08, 1.2, 15.02], [-4.17, 0.0, 16.72], [-2.08, 1.2, 17.57], [-4.17, 2.41, 18.42], [-2.08, 1.2, 20.12], [-4.16, 2.4, 20.98], [-4.13, 0.04, 21.83], [-4.0, 2.33, 23.52], [-4.17, -0.12, 24.39], [-1.02, 2.38, 26.07], [-6.25, 3.62, 6.69], [-4.17, 4.82, 7.36], [-6.25, -1.2, 8.28], [-4.17, 4.82, 9.82], [-6.25, -1.2, 10.74], [-6.25, 3.61, 11.61], [-6.25, -1.2, 13.32], [-6.25, 3.61, 14.17], [-4.17, 4.81, 15.02], [-6.25, 3.61, 16.72], [-4.17, 4.81, 17.57], [-6.25, -1.2, 18.42], [-4.17, 4.81, 20.12], [-6.17, -1.17, 21.11], [-6.31, 3.45, 21.92], [-6.28, 0.6, 23.6], [-6.22, 3.31, 24.26], [-4.99, 5.23, 23.37], [-0.0, 0.01, 6.69], [-8.34, -2.4, 7.36], [-0.0, 2.41, 8.28], [-8.33, -2.4, 9.82], [-0.0, 2.41, 10.74], [-0.0, 0.0, 11.61], [0.0, 2.41, 13.32], [-0.0, 0.0, 14.17], [-8.34, -2.41, 15.02], [-0.0, 0.0, 16.72], [-8.34, -2.41, 17.57], [0.0, 2.41, 18.42], [-8.34, -2.41, 20.12], [-10.4, -1.24, 21.02], [-10.38, 3.61, 21.9], [-0.09, 2.56, 23.47], [-9.96, 3.55, 24.64], [-7.93, -2.33, 23.9], [-2.08, 3.62, 6.69], [-0.01, 4.82, 7.36], [-2.08, 6.02, 8.28], [-10.42, 1.21, 9.82], [-2.09, 6.02, 10.74], [-2.08, 3.61, 11.61], [-2.08, 6.02, 13.32], [-2.08, 3.61, 14.17], [-0.0, 4.81, 15.02], [-2.08, 3.61, 16.72], [0.0, 4.81, 17.57], [-2.08, 6.02, 18.42], [0.0, 4.81, 20.12], [-2.05, 6.07, 20.96], [-2.08, 3.7, 21.76], [-2.14, 6.22, 23.5], [-2.16, 3.93, 24.21], [-0.14, 4.94, 24.99], [-5.44, 0.69, 45.15], [-4.82, 1.7, 44.21], [-1.81, -0.41, 43.89], [-3.61, 1.4, 43.18], [-2.72, 0.16, 42.67], [-3.65, -1.07, 42.18], [-1.84, 0.67, 41.42], [-4.1, 5.21, 40.94], [-6.35, 0.65, 40.49], [-4.54, -1.08, 39.69], [-5.45, 0.17, 39.24], [-4.52, 1.4, 38.78], [-6.35, -0.31, 37.98], [-4.09, 2.34, 37.54], [-1.85, -0.33, 37.08], [-3.66, 1.4, 36.29], [-2.75, 0.15, 35.83], [-3.68, -1.08, 35.38], [-1.85, 0.63, 34.58], [-4.11, 5.2, 34.13], [-6.35, 0.65, 33.68], [-4.54, -1.08, 32.88], [-5.45, 0.17, 32.43], [-4.52, 1.42, 32.05], [-6.34, -0.28, 31.16], [-4.11, 2.3, 30.76], [-1.84, -0.33, 30.2], [-3.84, 1.23, 29.56], [-2.81, 0.12, 29.0], [-3.51, -1.18, 28.36], [-2.01, 0.91, 27.82], [-3.71, 4.73, 27.4], [-3.64, 5.07, 25.85], [-1.97, 4.3, 45.15], [-1.34, 5.31, 44.21], [-8.76, -0.41, 43.89], [-0.14, 5.01, 43.18], [-9.67, 0.16, 42.67], [-0.18, 2.54, 42.18], [-8.79, 0.67, 41.42], [-0.62, 1.6, 40.94], [-2.88, 4.26, 40.49], [-1.07, 2.53, 39.69], [-1.98, 3.78, 39.24], [-1.04, 5.01, 38.78], [-2.88, 3.3, 37.98], [-0.62, 5.95, 37.54], [-8.79, -0.33, 37.08], [-0.19, 5.01, 36.29], [-9.7, 0.15, 35.83], [-0.21, 2.53, 35.38], [-8.79, 0.63, 34.58], [-0.63, 1.59, 34.13], [-2.88, 4.26, 33.68], [-1.07, 2.53, 32.88], [-1.98, 3.78, 32.43], [-1.07, 5.0, 31.91], [-2.86, 3.24, 31.16], [-0.62, 5.97, 30.7], [-8.75, -0.33, 30.18], [-0.09, 5.1, 29.44], [-9.61, 0.25, 28.95], [-0.18, 2.68, 28.47], [-8.73, 0.72, 27.68], [-1.5, 2.42, 27.61], [-2.58, 3.58, 27.77], [-8.91, -2.92, 45.15], [-8.29, -1.91, 44.21], [-5.28, 3.2, 43.89], [-7.08, -2.21, 43.18], [-6.19, 3.77, 42.67], [-7.12, 2.54, 42.18], [-5.32, 4.28, 41.42], [-7.57, 1.6, 40.94], [-9.82, -2.96, 40.49], [-8.01, 2.53, 39.69], [-8.92, 3.78, 39.24], [-7.99, -2.21, 38.78], [-9.83, 3.3, 37.98], [-7.57, -1.27, 37.54], [-5.32, 3.28, 37.08], [-7.14, -2.21, 36.29], [-6.22, 3.76, 35.83], [-7.15, 2.53, 35.38], [-5.32, 4.24, 34.58], [-7.58, 1.59, 34.13], [-9.83, -2.96, 33.68], [-8.01, 2.53, 32.88], [-8.92, 3.78, 32.43], [-8.0, -2.22, 31.91], [-9.86, 3.33, 31.19], [-7.53, -1.27, 30.68], [-5.32, 3.27, 30.31], [-7.0, -2.14, 29.43], [-6.15, 3.77, 29.03], [-7.17, 2.6, 28.58], [-5.16, 4.1, 27.79], [-7.72, 1.91, 27.23], [-8.25, 2.89, 26.12]], "relaxed_positions_A": [[-8.34, 0.01, 6.69], [-6.26, 1.21, 7.36], [-8.34, 2.41, 8.28], [-6.25, 1.21, 9.82], [-8.34, 2.41, 10.74], [-8.34, 0.0, 11.61], [-8.34, 2.41, 13.32], [-8.34, 0.0, 14.17], [-6.25, 1.2, 15.02], [-8.34, 0.0, 16.72], [-6.25, 1.2, 17.57], [-8.34, 2.41, 18.42], [-6.25, 1.2, 20.12], [-8.36, 2.42, 20.91], [-8.4, -0.06, 21.94], [-8.45, 2.27, 23.4], [-8.51, -0.03, 24.27], [-6.45, 1.1, 26.58], [-4.17, 0.01, 6.69], [-2.09, 1.21, 7.36], [-4.17, 2.41, 8.28], [-2.08, 1.21, 9.82], [-4.17, 2.41, 10.74], [-4.17, 0.0, 11.61], [-4.17, 2.41, 13.32], [-4.17, 0.0, 14.17], [-2.08, 1.2, 15.02], [-4.17, 0.0, 16.72], [-2.08, 1.2, 17.57], [-4.17, 2.41, 18.42], [-2.08, 1.2, 20.12], [-4.16, 2.4, 20.96], [-4.12, 0.04, 21.83], [-4.01, 2.35, 23.48], [-4.18, -0.1, 24.32], [-1.0, 2.4, 26.07], [-6.25, 3.62, 6.69], [-4.17, 4.82, 7.36], [-6.25, -1.2, 8.28], [-4.17, 4.82, 9.82], [-6.25, -1.2, 10.74], [-6.25, 3.61, 11.61], [-6.25, -1.2, 13.32], [-6.25, 3.61, 14.17], [-4.17, 4.81, 15.02], [-6.25, 3.61, 16.72], [-4.17, 4.81, 17.57], [-6.25, -1.2, 18.42], [-4.17, 4.81, 20.12], [-6.17, -1.18, 21.09], [-6.31, 3.46, 21.88], [-6.29, 0.64, 23.55], [-6.23, 3.3, 24.21], [-5.02, 5.25, 23.35], [-0.0, 0.01, 6.69], [-8.34, -2.4, 7.36], [-0.0, 2.41, 8.28], [-8.33, -2.4, 9.82], [-0.0, 2.41, 10.74], [0.0, 0.0, 11.61], [0.0, 2.41, 13.32], [0.0, 0.0, 14.17], [-8.34, -2.41, 15.02], [0.0, 0.0, 16.72], [-8.34, -2.41, 17.57], [0.0, 2.41, 18.42], [-8.34, -2.41, 20.12], [-10.4, -1.25, 21.0], [-10.37, 3.6, 21.92], [-0.08, 2.56, 23.46], [-9.97, 3.56, 24.55], [-7.96, -2.35, 23.82], [-2.08, 3.62, 6.69], [-0.01, 4.82, 7.36], [-2.08, 6.02, 8.28], [-10.42, 1.21, 9.82], [-2.09, 6.02, 10.74], [-2.08, 3.61, 11.61], [-2.08, 6.02, 13.32], [-2.08, 3.61, 14.17], [0.0, 4.81, 15.02], [-2.08, 3.61, 16.72], [0.0, 4.81, 17.57], [-2.08, 6.02, 18.42], [0.0, 4.81, 20.12], [-2.04, 6.06, 20.94], [-2.09, 3.7, 21.75], [-2.14, 6.2, 23.47], [-2.16, 3.93, 24.18], [-0.12, 4.94, 24.91], [-5.44, 0.7, 45.11], [-4.81, 1.71, 44.17], [-1.81, -0.4, 43.85], [-3.61, 1.41, 43.14], [-2.72, 0.17, 42.63], [-3.64, -1.06, 42.14], [-1.84, 0.68, 41.38], [-4.09, 5.22, 40.9], [-6.35, 0.66, 40.45], [-4.53, -1.07, 39.65], [-5.45, 0.18, 39.2], [-4.51, 1.41, 38.74], [-6.35, -0.3, 37.94], [-4.09, 2.35, 37.5], [-1.84, -0.32, 37.04], [-3.66, 1.41, 36.25], [-2.74, 0.16, 35.79], [-3.68, -1.07, 35.34], [-1.84, 0.64, 34.54], [-4.1, 5.21, 34.09], [-6.35, 0.66, 33.64], [-4.53, -1.07, 32.85], [-5.45, 0.18, 32.39], [-4.51, 1.44, 32.03], [-6.34, -0.27, 31.13], [-4.12, 2.3, 30.73], [-1.85, -0.32, 30.19], [-3.83, 1.24, 29.54], [-2.81, 0.12, 28.97], [-3.51, -1.19, 28.36], [-2.0, 0.91, 27.8], [-3.71, 4.74, 27.37], [-3.62, 5.1, 25.83], [-1.96, 4.31, 45.11], [-1.34, 5.32, 44.17], [-8.75, -0.4, 43.85], [-0.13, 5.02, 43.14], [-9.66, 0.17, 42.63], [-0.17, 2.55, 42.14], [-8.78, 0.68, 41.38], [-0.62, 1.61, 40.9], [-2.87, 4.27, 40.45], [-1.06, 2.54, 39.65], [-1.97, 3.79, 39.2], [-1.04, 5.02, 38.74], [-2.88, 3.31, 37.94], [-0.62, 5.96, 37.5], [-8.79, -0.32, 37.04], [-0.18, 5.02, 36.25], [-9.69, 0.16, 35.79], [-0.2, 2.54, 35.34], [-8.79, 0.64, 34.54], [-0.63, 1.6, 34.09], [-2.88, 4.27, 33.64], [-1.06, 2.54, 32.85], [-1.97, 3.79, 32.39], [-1.06, 5.01, 31.88], [-2.86, 3.25, 31.13], [-0.61, 5.98, 30.66], [-8.75, -0.32, 30.17], [-0.09, 5.12, 29.41], [-9.61, 0.25, 28.94], [-0.2, 2.68, 28.48], [-8.71, 0.69, 27.67], [-1.5, 2.43, 27.59], [-2.6, 3.58, 27.76], [-8.91, -2.91, 45.11], [-8.28, -1.9, 44.17], [-5.28, 3.21, 43.85], [-7.08, -2.2, 43.14], [-6.19, 3.78, 42.63], [-7.12, 2.55, 42.14], [-5.31, 4.29, 41.38], [-7.57, 1.61, 40.9], [-9.82, -2.95, 40.45], [-8.01, 2.54, 39.65], [-8.92, 3.79, 39.2], [-7.98, -2.2, 38.74], [-9.82, 3.31, 37.94], [-7.56, -1.26, 37.5], [-5.32, 3.29, 37.04], [-7.13, -2.2, 36.25], [-6.22, 3.77, 35.79], [-7.15, 2.54, 35.34], [-5.32, 4.25, 34.54], [-7.57, 1.6, 34.09], [-9.82, -2.95, 33.64], [-8.01, 2.54, 32.85], [-8.92, 3.79, 32.39], [-7.98, -2.21, 31.88], [-9.85, 3.34, 31.16], [-7.53, -1.26, 30.65], [-5.33, 3.27, 30.29], [-7.0, -2.14, 29.41], [-6.16, 3.77, 28.99], [-7.18, 2.61, 28.55], [-5.17, 4.11, 27.76], [-7.72, 1.9, 27.19], [-8.27, 2.86, 26.08]], "largest_force_eV_per_A": 0.071}, "notes_on_the_results": {"warnings": ["Alone, the slab of SiO₂ has states deep in its gap, as a face that isn't fully reconstructed does. Its bare levels, the dipole and the work may therefore be far from a real surface's, and so may the line-up where the crystals hardly bond.", "The joined cell has rearranged, moving an atom of F in PbF₂ by 2.1 Å and an atom of O in SiO₂ by 2.5 Å, and another search could end elsewhere.", "Alone, the slab of SiO₂ has rearranged, moving an atom of O by 2.7 Å. Its bare levels are that slab's, and the work is measured against it.", "Another arrangement ties with the reported one, so its values could have come first.", "The comparison with measurements was made on an earlier build than this pair's runs, and wasn't repeated on theirs.", "The comparison with measurements had no search of the whole zone, and took every spin–orbit shift from r²SCAN, so it doesn't test how the edges of PbF₂ are found here."], "why_null": "Values of bare_ionisation_energy_eV, bare_electron_affinity_eV, work_of_separation_J_per_m2, interface_dipole_eV and other_endings that aren't known to be sound are left out."}, "run_times": ["structure search with the learned potential PET-MAD and D3 (189 atoms): 782 s on 16 vCPUs (AMD EPYC).", "r²SCAN+rVV10 potentials and edges of a bulk crystal in our DFT code, 2 runs (3 to 12 atoms): 4 to 5 s each on 16 vCPUs (AMD EPYC).", "HSE06 band edges of a bulk crystal in our DFT code, 2 runs (3 to 12 atoms): 6 to 8 s each on 16 vCPUs (AMD EPYC).", "r²SCAN+rVV10 relaxation of a slab in our DFT code, 3 runs (90 to 189 atoms): 113 to 725 s each on 16 vCPUs (AMD EPYC, Intel Xeon).", "r²SCAN+rVV10 single point of a slab in our DFT code, 3 runs (90 to 189 atoms): 30 to 191 s each on 16 vCPUs (AMD EPYC, Intel Xeon).", "structure search with the learned potential PET-MAD and D3 (189 atoms): 821 s on 16 vCPUs (AMD EPYC).", "r²SCAN+rVV10 single point of a slab in our DFT code, 2 runs (189 atoms): 175 to 239 s each on 16 vCPUs (AMD EPYC, Intel Xeon).", "r²SCAN+rVV10 single point of a slab in our DFT code, 3 runs (90 to 99 atoms): 57 to 196 s each on 8 vCPUs (AMD EPYC, Intel Xeon).", "potentials and band edges of a bulk crystal in our DFT code, in r²SCAN+rVV10, 2 runs (3 to 12 atoms): 5 to 8 s each on 16 vCPUs (Intel Xeon).", "r²SCAN+rVV10 relaxation of a slab in our DFT code (189 atoms): 274 s on 32 vCPUs (AMD EPYC).", "r²SCAN+rVV10 relaxation of a slab in our DFT code (99 atoms): 168 s on 16 vCPUs (Intel Xeon).", "energies of bare slabs, with their faces cut and relaxed, in the learned potential PET-MAD with D3 (99 atoms): 42 s on 4 vCPUs (Intel Xeon).", "HSE06 band edges of PbF₂, at listed points and over the zone, in our DFT code (3 atoms): 8 s on 16 vCPUs (AMD EPYC).", "HSE06 band edges of PbF₂ over the zone, without and with spin–orbit coupling, each started from r²SCAN, in our DFT code (3 atoms): 28 s on 16 vCPUs (Intel Xeon).", "HSE06 band edges of SiO₂, at listed points and over the zone, in our DFT code (12 atoms): 13 s on 16 vCPUs (AMD EPYC)."]}